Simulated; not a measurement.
{"property": "segregation of a dopant, solute or vacancy to a planar fault", "host": "BN", "host_structure": "zinc-blende", "fault": "intrinsic stacking fault on (1 1 1)", "guest": "Si on a site of B, at a charge of +1", "series": ["Guests on sites of B at the intrinsic stacking fault on (1 1 1) in zinc-blende BN"], "definition": "A segregation energy is that of the cell with the guest at a site, less that with it at the reference, 10.7 Å from the fault's middle. A negative one means that the fault binds the guest. The cell has a uniform background of opposite charge, and no free carriers. The record is for this charge alone, which needn't be the stable one. The fault is polar: in r²SCAN an electron's potential energy steps by +0.083 eV across it, as the height rises towards the cation face. So a positive guest lies 0.083 eV higher anywhere below the fault, until free carriers screen the step. Its energies are shifted to count from the crystal on the other side, with the repeated cell's own field taken out. Every method takes r²SCAN's step, so they agree more than they otherwise would.", "method": "r²SCAN, with plane waves and PAW, in a fixed periodic cell of 264 sites, in which the faults lie 23 Å apart and the guest 8.8 Å from its images. The learned potential PET-MAD, which knows no charge, relaxed 24 starts, with the guest or its neighbours pushed off each site. r²SCAN relaxed every atom, from each ideal site, shaken and without symmetry. The plane waves faded out smoothly about a cutoff of 510 eV, with Gaussian smearing of 0.01 eV, and energies are taken to zero width. The k-mesh was 3×3×1, shifted off Γ. The DFT code's search for lower electronic states ran on each final structure, and included magnetic ones. HSE06 and PBEsol repeated the main sites as single points on r²SCAN's structures, at 480 and 480 eV. The structures were scaled by 0.999 for PBEsol, which brings the pure host to that functional's own volume. There is no spin–orbit coupling, and no vibration or temperature. Neighbours are listed out to 1.91 Å, or to 1.22 times the nearest one's distance if that is more.", "known_errors": "No segregation energy has been checked against a measurement. Wider or longer cells moved ten guests' energies by 0.003 eV (3%) on average, and at most by 0.019. A search with about three times the starts, and harder shakes, changed one of 32 cases drawn at random by over 0.01 eV: an interstitial H, by 0.08. None of those guests had a lone pair.", "segregation_energy_on_the_site_nearest_the_fault's_middle_eV": {"r2SCAN": -0.163, "HSE06": -0.158, "PBEsol": -0.16}, "agreement": "The methods agree on the sign. They span 0.005, or 3% of their mean size.", "sites": [{"height_ang": 0.26, "segregation_energy_eV": {"r2SCAN": -0.163, "HSE06": -0.158, "PBEsol": -0.16}, "r2SCAN": {"without_the_guest": {"stacking": "hexagonal", "neighbours_ang": "3 N at 1.566, 1 N at 1.574", "bader_charge_e": 2.26}, "neighbours_ang": "3 N at 1.685, 1 N at 1.694", "move_off_the_site_ang": 0.01, "bader_charge_e": 3.22, "gap_on_a_mesh_that_misses_the_band_edges_eV": 5.27}}, {"height_ang": -1.84, "segregation_energy_eV": {"r2SCAN": 0.009, "HSE06": 0.017, "PBEsol": 0.009}, "r2SCAN": {"without_the_guest": {"stacking": "hexagonal", "neighbours_ang": "3 N at 1.564, 1 N at 1.575", "bader_charge_e": 2.26}, "neighbours_ang": "4 N at 1.683", "move_off_the_site_ang": 0.01, "bader_charge_e": 3.22, "gap_on_a_mesh_that_misses_the_band_edges_eV": 5.01}}, {"height_ang": 2.36, "segregation_energy_eV": {"r2SCAN": -0.139}, "r2SCAN": {"without_the_guest": {"stacking": "cubic", "neighbours_ang": "4 N at 1.564", "bader_charge_e": 2.27}, "neighbours_ang": "3 N at 1.682, 1 N at 1.689", "move_off_the_site_ang": 0.01, "bader_charge_e": 3.23, "gap_on_a_mesh_that_misses_the_band_edges_eV": 5.16}}, {"height_ang": -3.93, "segregation_energy_eV": {"r2SCAN": 0.084}, "r2SCAN": {"without_the_guest": {"stacking": "cubic", "neighbours_ang": "4 N at 1.563", "bader_charge_e": 2.26}, "neighbours_ang": "4 N at 1.680", "move_off_the_site_ang": 0.0, "bader_charge_e": 3.22, "gap_on_a_mesh_that_misses_the_band_edges_eV": 4.82}}, {"height_ang": -10.18, "segregation_energy_eV": {"r2SCAN": 0.082}, "r2SCAN": {"without_the_guest": {"stacking": "cubic", "neighbours_ang": "4 N at 1.563", "bader_charge_e": 2.26}, "neighbours_ang": "4 N at 1.680", "move_off_the_site_ang": 0.01, "bader_charge_e": 3.22, "gap_on_a_mesh_that_misses_the_band_edges_eV": 4.64}}, {"height_ang": 10.7, "role": "the reference", "stands_at_eV": 0.0, "r2SCAN": {"without_the_guest": {"stacking": "cubic", "neighbours_ang": "4 N at 1.563", "bader_charge_e": 2.26}, "neighbours_ang": "4 N at 1.680", "move_off_the_site_ang": 0.01, "bader_charge_e": 3.22, "gap_on_a_mesh_that_misses_the_band_edges_eV": 4.66}}], "clean_fault_r2SCAN": {"energy_mJ_per_m2": 208, "expansion_along_the_normal_ang": 0.037, "volume_for_each_site_ang3": 5.89}, "perfect_crystal_r2SCAN": {"space_group": "F-43m (216)", "unstrained_cell_to_which_the_indices_refer": {"a_ang": 3.61, "b_ang": 3.61, "c_ang": 3.61, "alpha": 90.0, "beta": 90.0, "gamma": 90.0}, "bulk_modulus_at_fixed_shape_and_sites_GPa": 391, "unstrained_gap_eV": 5.0}, "structures_r2SCAN": {"about": "The atoms are those nearest the guest, in Å from it, with z along the fault's normal.", "cell_ang": [[7.657, -4.421, 0.0], [0.0, 8.842, 0.0], [0.0, 0.0, 22.962]], "at_a_height_of_0.26_ang": ["Si 0.000 0.000 0.000", "N -1.378 -0.795 -0.556", "N 0.000 1.591 -0.556", "N 1.378 -0.795 -0.556", "N 0.000 0.000 1.694", "B 1.300 2.257 0.017", "B 2.604 -0.003 0.017", "B -1.304 -2.254 0.017", "B 1.304 -2.254 0.017", "B -2.604 -0.003 0.017", "B -1.300 2.257 0.017", "N 0.000 0.000 -2.609", "B -1.307 -0.754 -2.140", "B 0.000 1.509 -2.140", "B 1.307 -0.754 -2.140", "B -1.304 -0.753 2.158", "B 0.000 1.506 2.158", "B 1.304 -0.753 2.158"], "at_the_reference": ["Si 0.000 0.000 0.000", "N 1.371 0.792 -0.563", "N 0.000 -1.583 -0.563", "N -1.371 0.792 -0.563", "N 0.000 0.000 1.681", "B 1.300 2.255 0.001", "B 2.603 -0.002 0.001", "B -1.303 -2.254 0.001", "B 1.303 -2.254 0.001", "B -2.603 -0.002 0.001", "B -1.300 2.255 0.001", "B -1.305 -0.753 2.133", "B 1.305 -0.753 2.133", "B 0.000 1.507 2.133", "B 1.300 0.751 -2.141", "B 0.000 -1.502 -2.141", "B -1.300 0.751 -2.141"]}, "run_times": ["r²SCAN relaxation of the perfect crystal, in the DFT code (2 atoms): 6 s on 8 vCPUs (AMD EPYC).", "r²SCAN relaxation of a fault, with single points of it and of the perfect crystal, in the DFT code, 2 runs (22 to 46 atoms): 34 to 106 s each on 16 vCPUs (AMD EPYC).", "a search of a guest's sites and forms on the learned potential PET-MAD (264 atoms): 276 s on 16 vCPUs (Intel Xeon).", "r²SCAN runs of the wide cell without a guest, in the DFT code, 2 runs (264 atoms): 29 to 66 s each on 16 vCPUs (AMD EPYC, Intel Xeon).", "r²SCAN relaxation and single point of a guest at one site, in the DFT code, 6 runs (264 atoms): 205 to 542 s each on 16 vCPUs (AMD EPYC, Intel Xeon).", "HSE06 single points on r²SCAN's structures, in the DFT code (264 atoms): 50 s on one H100.", "PBEsol search for the perfect crystal's volume, in the DFT code (2 atoms): 4 s on 8 vCPUs (AMD EPYC).", "PBEsol single points on r²SCAN's structures, in the DFT code, 3 runs (264 atoms): 234 to 587 s each on 16 vCPUs (Intel Xeon)."]}